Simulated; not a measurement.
{"formula": "P2TeSe6", "space_group": "R3", "property": "Bader charges", "method": {"name": "r²SCAN+rVV10, with Bader's analysis of the density", "program": "our DFT code", "known_error": "In our tests on over 100 crystals, our DFT code's and VASP's mean charges of an element differed by 0.01 e in the median, and by about 0.3 e at most, in perchlorates, where our DFT code's match a calculation with all the electrons."}, "notes": ["A Bader charge is not an oxidation state: in a salt it's usually smaller, and in an alloy it also counts how the atoms share the space.", "Our own script averages the atoms' charges, and gives any maximum of the density on a bond between two like atoms of a non-metal or metalloid to those atoms.", "The values leave out spin–orbit coupling.", "The remaining notes are on the crystal's structure and ground state.", "The gap in r²SCAN+rVV10 is typically 20 to 30% too narrow, by our tests.", "With spin–orbit coupling a gap in r²SCAN+rVV10 is usually too narrow, so it needn't be nearer the real one than the gap without."], "values": {"mean_charges_e": {"P": 0.43, "Te": 0.9, "Se": -0.29}, "mean_basin_volumes_Å3": {"P": 14.9, "Te": 23.2, "Se": 31.4}}, "structure": {"cell": {"a": 6.466, "c": 20.009}, "sites": [["P", "3a", 0, 0, 0], ["P", "3a", 0, 0, 0.112], ["Te", "3a", 0, 0, 0.3881], ["Se", "9b", 0.0106, 0.6709, 0.8098], ["Se", "9b", 0.0183, 0.3342, 0.6357]], "relaxed_in": "r²SCAN+rVV10", "starting_structure": "a guess, made by putting other elements into another crystal's structure, and relaxing or resizing it with learned potentials"}, "ground_state": {"method": "r²SCAN+rVV10", "program": "our DFT code", "energy_above_hull_meV_per_atom": 0, "magnetic_order": "none"}, "run_times": {"this_property": ["Our DFT code, r²SCAN+rVV10 single point with Bader charges (9 atoms, 196 k-points): 40 s on 4 vCPUs (AMD EPYC)."]}}